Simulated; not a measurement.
{"reaction": "Ga(CH3)3 + NH2 → Ga(CH2)(CH3)2 + NH3", "what": "Abstraction in the gas: NH2 takes H from C.", "about": "One reaction of two uncharged molecules in the gas. The first is a precursor for atomic layer or chemical vapour deposition, a fragment of one or the product of its earlier exchanges, and the other a co-reactant, etchant, by-product or radical that it may meet. Such reactions run where doses overlap, and are only analogues of those on a surface. The reaction was listed by rule, so the same pair may react faster in another way, and its molecules may never have been made. Each is taken as a monomer, though some, such as BH3 and many of Al's, dimerise. Formulas show which atoms are joined, and no multiple bonds.", "method": {"program": "PySCF 2.15.1, in Gaussian basis sets with density fitting. Elements beyond Kr have scalar-relativistic core potentials, and lighter ones no relativity.", "search": "The learned potential OrbMol-v2 searched each molecule's shapes, conformers and spins. It sought the path from random guesses with the bonds half made, and by drawing the free molecules together, and followed each saddle down on both sides. Isomers of one complex are taken to interconvert freely.", "structures": "The lowest few forms of each molecule and the lowest path's saddles were relaxed in ωB97X-D3(BJ), in def2-TZVP with def2-SVP on C and H. So were that path's intermediates, and the reactants' complex and the deepest one where the potential binds them by over 34 kJ/mol, in one whole spin. That functional also gave the harmonic vibrations (by finite differences), the dipoles, the Mayer bond orders and the Hirshfeld charges, whose free atoms are spherical, spin-restricted Hartree–Fock ones.", "energies": "Single points on those structures in def2-TZVPD, with no counterpoise correction. ωB97M-V is the main method, and each molecule has the spin that is lowest in it. Open shells are unrestricted, and so is a singlet saddle, pair's complex or molecule with a partly filled d shell, where ωB97X-D3(BJ) finds that lower. Those states were tested for stability only in that functional, from which the others start. The d⁰ molecules of Cr, Ru and Os were tested too, unless a doubt says otherwise, but are taken as open shells only where all four functionals prefer that by 8 kJ/mol or more, since exact exchange favours it. Other singlet molecules are restricted and untested. r²SCAN has no exact exchange, and usually puts barriers too low. Spin–orbit coupling is left out, but for the levels of free O, OH and halogen atoms, which are from separate first-order PBE0 runs in our DFT code.", "CCSD(T)": "On restricted Hartree–Fock orbitals with a frozen core, in def2-TZVPP, plus MP2's change on going to def2-QZVPP. It isn't extrapolated to a complete basis. Transition metals' outer s and p shells, and the d shells of Ga to Br and In to I, are correlated in these valence bases with no counterpoise correction, which overbinds their saddles and complexes (by up to 26 kJ/mol, or 39%, in a few tests in MP2).", "thermal_terms": "Ideal gases at 1 bar, of rigid rotors with unscaled harmonic vibrations, each in one conformer. The entropy of modes under about 100 cm⁻¹ is damped by Grimme's formula. All the methods share these terms.", "rates": "Transition-state theory from the free reactants over each saddle, with Eckart's tunnelling. That is in series with their meeting, as hard spheres 5 Å across, and with the products' parting, by detailed balance with such a meeting (or for a single product, with its falling apart at kT/h). They're forward rates, in the limit of high pressure, with any complex in a steady state. An error of 10 kJ/mol changes one eightfold at 300 °C. The shared entropies' error can be tenfold too, and isn't in the spread."}, "known_errors": ["Against measurements on small molecules, ωB97M-V missed three of our five marks. Its reaction enthalpies are off by 7 kJ/mol on average (8%) in 27 cases with no transition metal, which passed, and by 20 (24%) in 14 with one, which missed. Its 16 rates of abstraction are off threefold on average, which passed. Its 12 other rates are off twentyfold, and their changes between like cases by 106%, which missed. The worst are its only two of transition metals: Ti(NMe2)4 with NH3 is ten million times too slow, for no known reason, and Fe(CO)4 with H2, which changes spin, 20,000 times too fast. Its 20 activation energies are off by 7 kJ/mol (42%), which missed. In that order CCSD(T), which lacks that Ti case, is off by 6%, 16%, elevenfold, eightfold and 21%. Four more cases have no calculated rate. Nearly all the rates are of silanes and germanes, and none is of Mo, W, Ru, Rh or Ir, nor of an exchange between centres, a silylation, an addition to an oxo or a transfer of O.", "In 47 random cases with a rate, most of them small, a separate search from other random starts gave one over ten times higher in 1 (2%), by 300,000 times, and over ten times lower in 2.", "DFT refines only the potential's lowest saddle for a stage, unless that fails. "], "molecules": {"Ga(CH3)3": {"spin": "singlet", "reacting_bonds": ["C–H 1.10 Å, order 0.95"], "charges_e": ["Ga +0.52", "C -0.29"], "dipole_D": 0.0, "symmetry_number": 6}, "NH2": {"spin": "doublet", "dipole_D": 1.95, "symmetry_number": 2}, "Ga(CH2)(CH3)2": {"spin": "doublet", "charges_e": ["Ga +0.49"], "dipole_D": 0.1, "symmetry_number": 2}, "NH3": {"spin": "singlet", "reacting_bonds": ["N–H 1.01 Å, order 1.00"], "charges_e": ["N -0.33"], "dipole_D": 1.7, "symmetry_number": 3}}, "reaction_enthalpy_at_298_K_kJ_mol": {"ωB97M-V": -32.0, "PW6B95-D3(BJ)": -30.6, "PBE0-D3(BJ)": -31.5, "r²SCAN-D4": -32.4, "CCSD(T)": -33.1, "range": "2.5 kJ/mol, 8% of their mean size", "signs": "agree"}, "of_which_zero_point_kJ_mol": 6.9, "reaction_entropy_at_298_K_J_mol_K": 4.9, "ωB97M-V_reaction_free_energy_at_1_bar_kJ_mol": {"100 °C": -34.1, "200 °C": -35.1, "300 °C": -36.2, "400 °C": -37.4}, "paths": [{"whole_spin": "doublet", "tries": 224, "path": "The lowest found. A lower one may exist.", "stages": [{"saddle_between": "the reactants' complex and the products' complex, by descents on the potential, whose saddle is like this one", "imaginary_mode_cm-1": "1580i", "enthalpy_over_the_free_reactants_at_298_K_kJ_mol": {"ωB97M-V": 14.6, "PW6B95-D3(BJ)": 12.6, "PBE0-D3(BJ)": 1.4, "r²SCAN-D4": -8.5, "CCSD(T)": 12.7, "range": "23.1 kJ/mol, 232% of their mean size", "signs": "differ"}, "of_which_zero_point_kJ_mol": 2.7, "entropy_at_298_K_J_mol_K": -154.7, "parting": ["C–H 1.36 Å, order 0.54"], "forming": ["N–H 1.39 Å, order 0.36"], "other_bonds_between_the_two": ["Ga–N 2.01 Å, order 0.66"], "charge_on_the_first_reactants_atoms_e": 0.1, "spin_on_them": 0.94, "structure_Å": "Ga 0.00 0.00 0.00; C 0.37 -1.84 0.59; H 1.45 -2.05 0.60; H -0.11 -2.57 -0.09; H -0.03 -2.03 1.60; C -1.73 0.94 -0.11; H -2.39 0.45 -0.85; H -2.25 0.93 0.86; H -1.59 1.99 -0.42; C 1.42 1.33 1.06; H 1.57 1.11 -0.27; H 1.09 2.33 1.39; H 2.16 0.90 1.74; N 1.23 0.55 -1.49; H 1.87 -0.12 -1.90; H 0.89 1.17 -2.22"}], "lowest_complexes_found": [{"what": "the products' complex", "enthalpy_over_the_free_reactants_at_298_K_kJ_mol": {"ωB97M-V": -96.7, "PW6B95-D3(BJ)": -90.4, "PBE0-D3(BJ)": -97.9, "r²SCAN-D4": -101.9, "range": "11.5 kJ/mol, 12% of their mean size", "signs": "agree"}, "entropy_at_298_K_J_mol_K": -128.7, "parting": ["C–H 3.31 Å, order 0.00"], "forming": ["N–H 1.01 Å, order 0.97"], "other_bonds_between_the_two": ["Ga–N 2.19 Å, order 0.35"], "charge_on_the_first_reactants_atoms_e": -0.12, "spin_on_them": 0.98}, {"what": "the reactants' complex", "enthalpy_over_the_free_reactants_at_298_K_kJ_mol": {"ωB97M-V": -86.7, "PW6B95-D3(BJ)": -88.6, "PBE0-D3(BJ)": -88.3, "r²SCAN-D4": -99.7, "range": "13.0 kJ/mol, 14% of their mean size", "signs": "agree"}, "entropy_at_298_K_J_mol_K": -120.9, "parting": ["C–H 1.09 Å, order 0.97"], "forming": ["N–H 3.30 Å, order 0.00"], "other_bonds_between_the_two": ["Ga–N 1.84 Å, order 1.12"], "charge_on_the_first_reactants_atoms_e": 0.2, "spin_on_them": 0.93}]}], "rates": {"°C": [100, 200, 300, 400], "log10_rate_constant_cm3_per_molecule_and_s": {"ωB97M-V": [-15.8, -15.3, -14.9, -14.6], "PW6B95-D3(BJ)": [-15.5, -15.1, -14.7, -14.4], "PBE0-D3(BJ)": [-14.2, -14.0, -13.8, -13.6], "r²SCAN-D4": [-13.2, -13.2, -13.1, -13.0], "CCSD(T)": [-15.6, -15.1, -14.7, -14.4], "range": [2.6, 2.1, 1.8, 1.6]}, "ωB97M-V_log10_chance_per_collision": [-6.6, -6.1, -5.8, -5.5], "ωB97M-V_limited_at_300_°C_by": "a saddle", "ωB97M-V_tunnelling_factor_at_the_highest_saddle": [4.6, 2.6, 2.0, 1.6]}, "run_times": ["search over shapes, conformers and spins, with the learned potential OrbMol-v2, 4 runs (3 to 13 atoms): 9 to 23 s each on 4 vCPUs (AMD EPYC, Intel Xeon).", "ωB97X-D3(BJ) relaxations and vibrations, and single points in four functionals, in PySCF, 4 runs (3 to 13 atoms): 12 to 506 s each on 4 vCPUs (AMD EPYC, Intel Xeon).", "search for a reaction's path, with the learned potential OrbMol-v2, 2 runs (16 atoms): 312 to 523 s each on 16 vCPUs (AMD EPYC).", "ωB97X-D3(BJ) saddle search and vibrations, and single points in four functionals, in PySCF (16 atoms): 773 s on 8 vCPUs (AMD EPYC).", "ωB97X-D3(BJ) relaxation of a complex, its vibrations, and single points in four functionals, in PySCF, 2 runs (16 atoms): 444 to 547 s each on 8 vCPUs (AMD EPYC).", "CCSD(T) in a triple-zeta basis, and MP2 in that and a quadruple-zeta one, in PySCF (16 atoms): 6,434 s on 32 vCPUs (Intel Xeon).", "CCSD(T) in a triple-zeta basis, and MP2 in that and a quadruple-zeta one, in PySCF (13 atoms): 567 s on 8 vCPUs (Intel Xeon).", "CCSD(T) in a triple-zeta basis, and MP2 in that and a quadruple-zeta one, in PySCF, 2 runs (3 to 4 atoms): 8 to 11 s each on 4 vCPUs (AMD EPYC).", "CCSD(T) in a triple-zeta basis, and MP2 in that and a quadruple-zeta one, in PySCF (12 atoms): 1,680 s on 16 vCPUs (AMD EPYC)."]}